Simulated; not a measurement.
{"formula": "CoPtGe2", "space_group": "P2_1/m", "property": "plasma frequency and Fermi velocity", "method": {"name": "r²SCAN", "program": "The DFT code and BoltzTraP2 26.3.1", "known_error": "In our tests on 28 metals, its plasma frequencies missed the measured ones by 13% in the median and were mostly too high, most of all in the magnets Fe and FeSn, at 1.7 and 2.6 times the measured."}, "notes": ["BoltzTraP2 interpolated the bands from 473 irreducible k-points. The sums over the Fermi surface are at 300 K, without spin–orbit coupling. The plasma frequency is Drude's, unscreened. All electrons are taken to have one mean free path λ, which isn't calculated. Correlations that make electrons heavier are left out."], "structure": {"cell": {"a": 5.361, "b": 3.56, "c": 6.114, "beta": 90.4}, "sites": [["Co", "2e", 0.0026, 0.25, 0.2979], ["Pt", "2e", 0.5004, 0.25, 0.2053], ["Ge", "2e", 0.1683, 0.25, 0.9156], ["Ge", "2e", 0.7186, 0.25, 0.5809]], "relaxed_in": "r²SCAN", "starting_structure": "a guess, made by putting other elements into another crystal's structure, and relaxing or resizing it with learned potentials"}, "values": {"plasma_frequency_eV": 3.6, "rms_fermi_velocity_1e5_m_per_s": 6.25, "resistivity_times_mean_free_path_1e-16_ohm_m2": 25.0, "lowest_plasma_frequency_eV": 2.34, "highest_plasma_frequency_eV": 4.98, "resistivity_times_mean_free_path_along_best_axis_1e-16_ohm_m2": 13.4, "resistivity_times_mean_free_path_along_worst_axis_1e-16_ohm_m2": 59.4}, "ground_state": {"method": "r²SCAN", "program": "dft", "energy_above_hull_meV_per_atom": 0, "magnetic_order": "none"}, "notes_on_the_results": {"notes": ["The plasma frequency is 4.98 eV along b, 2.91 normal to the ab plane and 2.34 along a, with a root mean square of 3.60. On their own k-mesh, these sums have 0.18 states per eV and atom at the Fermi level.", "The resistivity times λ is 13.4 × 10⁻¹⁶ Ω m² along b, 34.6 at 4° from the normal to the ab plane and 59.4 at 4° from a, with a harmonic mean of 25.0."]}, "run_times": {"this_property": ["r²SCAN single point with band energies, 3 runs (8 atoms, 400 k-points): from 8 s (bands at 186 k-points) to 13 s (bands at 320 k-points) on 16 vCPUs, summing to 30 s.", "BoltzTraP2, band interpolation and Boltzmann transport, 2 runs (8 atoms): 4 s (4 bands, 186 irreducible k-points) and 6 s (5 bands, 473 irreducible k-points) on 4 vCPUs (Intel Xeon).", "Together these used 8.7 vCPU-minutes."]}}